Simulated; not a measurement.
{"property": "cleavage with guests", "host": "AlN", "host_structure": "wurtzite", "plane": "(1 0 -1 0)", "guest": "Ni between sites", "coverage": "1.62 per nm², which is 1 in 4 of the plane's own cells", "series": ["The cleavage of wurtzite AlN on (1 0 -1 0), with guests between sites, 1 in 4 cells", "The cleavage of wurtzite AlN on (1 0 -1 0), with Ni between sites"], "definition": "The guests lie in an ordered sheet at the cut. The work of separation is the energy to part the crystal at a cut, per unit area, and so is the sum of the two new faces' energies. The rigid one moves the two sides apart with no atom relaxed, and the traction is its slope with the opening. The relaxed work's change for each guest is the guest's energy on the new face less that in the crystal, which is the segregation energy in Rice and Wang's theory of embrittlement. A negative one weakens the crystal. The number of guests is fixed, as in a fast fracture, and every cell is neutral. The relaxed work takes them from their lowest form in the crystal to their lowest on a face, and the rigid one parts the crystal as it has relaxed around them. The rigid values are those of one cut. The cut one layer further along, or one that leaves the guests on the other half, can be weaker. Other defects of the same atoms in the crystal, such as a guest on a host atom's site, with that atom pushed out, weren't searched, and may be lower. The z axis is the plane's normal, so a slab's upper face is (1 0 -1 0).", "method": "r²SCAN in VASP 6.6.1 (a patched build), on 64 sites that are 10.8 Å thick, in a cell of 7.96 × 7.96 Å at 77°, with about 12.5 Å of vacuum once they're apart. The learned potential PET-MAD ranked the plane's cuts, of which r²SCAN's lowest was taken, and searched the clean faces for a reconstruction in this cell. It then relaxed the guest from a grid over the faces and from just under them, and from the crystal's empty spheres and bonds near the cut, in 273 relaxations. r²SCAN relaxed the lowest forms, and every value and structure here is DFT's. In the crystal the plane's lattice and the cell's lean were held, and its height relaxed on the coarser mesh, so the traction at no opening isn't quite zero. Moments were tried with the guest in the crystal and on a face. Proposed forms in which a layer peels off were left out, since in a metastable crystal they begin another phase. So were clean faces on which the search's heat or hard shakes had put an atom on another element's site, or sunk one metal below another, which takes diffusion. The slab's middle, with 16 of its atoms, was held as in the crystal. The rest was relaxed on 8 k-points, and the energy is on 25 k-points, with Gaussian smearing of 0.1 eV and, where its faces differ, a dipole correction. A relaxation had that only if the slab has a gap and its two vacuum levels differ by over 1 eV. The closed cell has the same points in the plane, and its cut was opened by lengthening its third vector, with fewer points along that as it opens. All values are from plane waves to 600 eV and the PAW datasets Al, N_GW_new and Ni_sv_GW. Stresses were corrected for the basis's Pulay stress. Moments, parallel on each face, were tried on the atoms that lose bonds, in the rigid cut and in any low slab with a gap under 0.6 eV. A magnetic state is given if it's over 4 meV lower, so where moments are just setting in, a traction can be too high by a few per cent of the peak. PBEsol and r²SCAN+rVV10 repeated the key energies, and the traction at r²SCAN's peak, as single points on its structures, strained to their own lattices, but for r²SCAN+rVV10, which is on r²SCAN's. HSE06 repeated the relaxed work on the unstrained structures and 4 k-points, with r²SCAN's change to the finer mesh added. The other functionals had the starting moments of r²SCAN's magnetic states, and tried no others. Bader's charges are from critic2. Neighbours are listed out to 2.30 Å, or to 1.22 times the nearest one's distance if that is more, and gaps are those on the k-mesh. There is no spin–orbit coupling, zero-point motion or temperature.", "known_errors": "Values of this sort haven't been checked against measurements. In a few tests, a finer k-mesh, a thicker slab or single points in a second code, our DFT code, moved a guest's change in the relaxed work by about 0.01 eV, or under 1% of its cell's work. A harder search of 9 random cases moved none by over 0.01 eV. Those forms are included, but a face, or a guest on a site, may have a lower one too. The changes in the rigid work and the traction depend far more on the guest's form, and on how it lies to the cut: with N in AlN, two equally low forms give the first as 0.0 and −1.0 eV. ", "doubts": ["Some of these results are doubtful; see the notes after them."], "change_in_the_relaxed_work_eV_per_guest": {"r2SCAN": -3.2, "PBEsol": -2.59, "r2SCAN+rVV10": -3.12, "HSE06": -3.37}, "agreement_on_that_change": "The methods agree on the sign. They span 0.78 eV, or 25% of their mean size.", "change_in_the_relaxed_work_percent": {"r2SCAN": -17.1, "PBEsol": -14.3, "r2SCAN+rVV10": -15.5, "HSE06": -18.7}, "change_in_the_rigid_work_eV_per_guest": {"r2SCAN": -2.92, "PBEsol": -2.43, "r2SCAN+rVV10": -2.82}, "change_in_the_peak_traction_percent": {"r2SCAN": -14.8, "PBEsol": -13.9, "r2SCAN+rVV10": -14.4}, "agreement_on_the_traction's_change": "The methods agree on the sign. They span 0.9 percentage points, or 6% of their mean size.", "relaxed_work_of_separation_J_per_m2": {"with_guests": {"r2SCAN": 4.01, "PBEsol": 4.02, "r2SCAN+rVV10": 4.43, "HSE06": 3.8}, "clean": {"r2SCAN": 4.84, "PBEsol": 4.69, "r2SCAN+rVV10": 5.24, "HSE06": 4.67}}, "peak_traction_GPa": {"with_guests": {"r2SCAN": 37.9, "PBEsol": 36.2, "r2SCAN+rVV10": 38.8}, "clean": {"r2SCAN": 44.5, "PBEsol": 42.1, "r2SCAN+rVV10": 45.3}}, "cut": {"bonds_broken_in_the_cell": "8 Al–N of 1.89 Å", "outermost_atoms": "4 Al + 4 N on both faces", "gap_between_its_atomic_planes_ang": 1.79}, "perfect_crystal_r2SCAN": {"space_group": "P6_3mc (186)", "conventional_cell_to_which_the_indices_refer": {"a_ang": 3.105, "c_ang": 4.975, "gamma": 120.0}, "gap_eV": 4.93, "atoms": [{"element": "Al", "neighbours_ang": "3 N at 1.887, 1 N at 1.899", "bader_charge_e": 2.41}, {"element": "N", "neighbours_ang": "3 Al at 1.887, 1 Al at 1.899", "bader_charge_e": -2.41}]}, "guest_in_the_crystal_r2SCAN": {"distance_from_the_cut's_middle_ang": 0.02, "neighbours_ang": "3 N at 1.940, 2 Al at 2.165, 1 Al at 2.184", "bader_charge_e": -0.4, "expansion_along_the_normal_ang": 0.09, "gap_eV": 2.54, "starts_on_the_coarser_mesh": [{"start": "one of the search's", "ended": "as the one given"}, {"start": "one of the search's", "energy_eV": 0.42, "distance_from_the_cut's_middle_ang": 1.73, "neighbours_ang": "1 N at 1.869, 1 N at 1.982, 1 Al at 2.093, 1 Al at 2.194"}, {"start": "one of the search's", "energy_eV": 0.42, "distance_from_the_cut's_middle_ang": 1.05, "neighbours_ang": "1 N at 1.868, 1 N at 1.977, 1 Al at 2.094, 1 Al at 2.191"}, {"start": "a shake of the best", "energy_eV": 0.0}], "structure": {"cell_ang": [[6.21, -4.975, 0.0], [6.21, 4.975, 0.0], [0.0, 0.0, 10.847]], "atoms_ang": ["Al -0.010 0.008 0.911", "N 0.010 -1.888 0.905", "Al 1.550 -2.460 1.823", "N 1.550 -4.346 1.842", "Al 1.550 -0.011 3.637", "N 1.550 -1.897 3.629", "Al 3.097 -2.488 4.529", "N 3.104 -4.386 4.527", "Al 3.105 0.002 6.320", "N 3.099 -1.895 6.320", "Al 4.648 -2.487 7.211", "N 4.655 -4.386 7.226", "Al 4.672 -0.006 9.021", "N 4.628 -1.894 9.003", "Al 6.109 -2.562 9.882", "N 6.193 -4.425 9.936", "Al 3.110 0.008 0.911", "N 3.090 -1.888 0.905", "Al 4.622 -2.482 1.834", "N 4.657 -4.375 1.827", "Al 4.654 0.003 3.621", "N 4.639 -1.894 3.628", "Al 6.193 -2.482 4.524", "N 6.207 -4.381 4.524", "Al 6.209 0.002 6.322", "N 6.198 -1.897 6.310", "Al 7.760 -2.493 7.188", "N 7.760 -4.392 7.220", "Al 7.760 0.039 9.017", "N 7.760 -1.912 8.928", "Al 9.410 -2.562 9.882", "N 9.326 -4.425 9.936", "Al 6.197 0.038 0.914", "N 6.122 -1.908 0.953", "Al 7.760 -2.549 1.919", "N 7.760 -4.416 1.834", "Al 7.760 0.014 3.621", "N 7.760 -1.891 3.651", "Al 9.327 -2.482 4.524", "N 9.313 -4.381 4.524", "Al 9.311 0.002 6.322", "N 9.321 -1.897 6.310", "Al 10.871 -2.487 7.211", "N 10.865 -4.386 7.226", "Al 10.848 -0.006 9.021", "N 10.891 -1.894 9.003", "Al 12.427 -2.458 9.945", "N 12.398 -4.345 9.935", "Al 9.323 0.038 0.914", "N 9.398 -1.908 0.953", "Al 10.898 -2.482 1.834", "N 10.863 -4.375 1.827", "Al 10.865 0.003 3.621", "N 10.881 -1.894 3.628", "Al 12.423 -2.488 4.529", "N 12.415 -4.386 4.527", "Al 12.415 0.002 6.320", "N 12.420 -1.895 6.320", "Al 13.970 -2.474 7.227", "N 13.970 -4.370 7.219", "Al 13.970 0.005 9.022", "N 13.970 -1.889 9.026", "Al 15.512 -2.458 9.945", "N 15.541 -4.345 9.935", "Ni 7.760 -1.532 -0.015"]}}, "guest_on_a_face_r2SCAN": {"face": "upper", "height_over_the_host's_outermost_atom_ang": 1.44, "neighbours_ang": "1 N at 1.812", "bader_charge_e": -0.17, "slab_gap_eV": 1.03, "ionisation_energy_of_the_highest_filled_level_which_may_be_a_surface_state_eV": {"upper_face": 4.12, "lower_face": 4.69}, "starts_on_the_coarser_mesh": [{"start": "one of the search's", "energy_eV": 0.25, "face": "upper", "height_over_the_host's_outermost_atom_ang": 1.23, "neighbours_ang": "2 N at 1.997, 1 Al at 2.373, 2 Al at 2.428"}, {"start": "one of the search's", "energy_eV": 0.05, "face": "upper", "height_over_the_host's_outermost_atom_ang": 1.72, "neighbours_ang": "1 N at 1.792, 1 Al at 2.249"}, {"start": "one of the search's", "ended": "as the one given"}, {"start": "one of the search's", "energy_eV": 0.21, "face": "upper", "height_over_the_host's_outermost_atom_ang": 1.74, "neighbours_ang": "1 N at 1.797, 1 Al at 2.253"}, {"start": "a shake of the best", "energy_eV": 0.0}], "structure": {"cell_ang": [[6.21, -4.975, 0.0], [6.21, 4.975, 0.0], [0.0, 0.0, 21.5]], "atoms_ang": ["Al 0.000 0.872 6.573", "N -0.001 -2.376 6.310", "Al 1.552 -1.786 7.028", "N 1.552 -4.869 7.107", "Al 1.552 -0.029 9.020", "N 1.552 -1.899 8.984", "Al 3.104 -2.476 9.835", "N 3.104 -4.375 9.835", "Al 3.104 0.011 11.628", "N 3.104 -1.887 11.628", "Al 4.646 -2.505 12.488", "N 4.658 -4.393 12.503", "Al 4.709 -0.001 14.358", "N 4.670 -1.871 14.273", "Al 6.199 -2.594 14.946", "N 6.205 -4.346 15.151", "Al 3.104 0.872 6.572", "N 3.104 -2.376 6.310", "Al 4.657 -1.786 7.028", "N 4.657 -4.869 7.107", "Al 4.657 -0.029 9.020", "N 4.657 -1.899 8.984", "Al 6.209 -2.476 9.835", "N 6.209 -4.375 9.835", "Al 6.209 0.011 11.628", "N 6.209 -1.887 11.628", "Al 7.761 -2.475 12.484", "N 7.770 -4.366 12.517", "Al 7.789 0.069 14.399", "N 7.777 -1.863 14.338", "Al 9.314 -2.587 14.987", "N 9.314 -4.390 15.199", "Al 6.209 0.872 6.573", "N 6.209 -2.376 6.310", "Al 7.762 -1.785 7.029", "N 7.762 -4.869 7.106", "Al 7.762 -0.029 9.022", "N 7.762 -1.899 8.985", "Al 9.314 -2.476 9.835", "N 9.314 -4.375 9.835", "Al 9.314 0.011 11.628", "N 9.314 -1.887 11.628", "Al 10.868 -2.475 12.484", "N 10.858 -4.366 12.517", "Al 10.840 0.069 14.399", "N 10.851 -1.863 14.338", "Al 12.429 -2.594 14.946", "N 12.424 -4.346 15.151", "Al 9.314 0.872 6.574", "N 9.314 -2.375 6.310", "Al 10.866 -1.785 7.029", "N 10.866 -4.869 7.106", "Al 10.866 -0.029 9.022", "N 10.866 -1.899 8.985", "Al 12.419 -2.476 9.835", "N 12.419 -4.375 9.835", "Al 12.419 0.011 11.628", "N 12.419 -1.887 11.628", "Al 13.982 -2.505 12.488", "N 13.971 -4.393 12.503", "Al 13.920 -0.001 14.358", "N 13.958 -1.871 14.273", "Al 15.524 -2.476 15.168", "N 15.524 -4.286 15.160", "Ni 3.104 -0.518 16.636"]}}, "clean_slab_r2SCAN": {"slab_gap_eV": 3.51, "ionisation_energy_of_the_highest_filled_level_which_may_be_a_surface_state_eV": 5.92, "largest_move_from_the_crystal's_sites_ang": 0.91}, "rigid_opening_with_guests_r2SCAN": {"columns": ["opening_ang", "energy_J_per_m2", "traction_GPa", "gap_eV", "largest_moment_muB"], "rows": ["0 | 0.0 | 0.03 | 2.54 | –", "0.25 | 0.516 | 33.5 | 2.23 | –", "0.45 | 1.249 | 37.9 | 1.96 | –", "0.65 | 1.987 | 35.3 | 1.72 | –", "0.9 | 2.796 | 29.2 | 1.45 | –", "1.4 | 3.939 | 17.1 | 1.0 | –", "2.2 | 4.8 | 6.17 | 0.55 | –", "apart | 5.249 | – | 0.29 | 0.95"]}, "rigid_opening_clean_r2SCAN": {"columns": ["opening_ang", "energy_J_per_m2", "traction_GPa", "gap_eV"], "rows": ["0 | 0.0 | 0.0 | 4.93", "0.25 | 0.578 | 38.1 | 4.64", "0.45 | 1.426 | 44.5 | 4.35", "0.65 | 2.302 | 42.3 | 4.01", "0.9 | 3.273 | 35.0 | 3.47", "1.4 | 4.626 | 19.7 | 2.49", "2.2 | 5.569 | 6.28 | 1.83", "apart | 6.005 | – | 1.73"]}, "notes_on_the_results": {"doubts": ["From either of two starts, a single point for PBEsol's value kept under half the moments of the state that it repeats, so it may be another magnetic state's.", "The clean slab's relaxation reaches its held middle, whose bonds changed by up to 1.4% and whose forces reach 0.5 eV/Å. So a thicker slab may give a lower work.", "The rigid cut was tried with the guest on either half, and that of the lower work is given."]}, "run_times": ["r²SCAN relaxation of the crystal, in VASP (4 atoms): 196 s on 16 vCPUs (AMD EPYC).", "a search of cuts and their faces on the learned potential PET-MAD (16 atoms): 125 s on 16 vCPUs (AMD EPYC).", "r²SCAN relaxation of a slab, in VASP, 2 runs (16 atoms): 266 to 466 s each on 16 vCPUs (AMD EPYC).", "r²SCAN relaxation of a slab, from a shake, in VASP (16 atoms): 495 s on 16 vCPUs (AMD EPYC).", "a search of faces in a wider cell on the learned potential PET-MAD (64 atoms): 728 s on 16 vCPUs (AMD EPYC).", "r²SCAN relaxation of a slab, in VASP, 5 runs (64 to 65 atoms): 514 to 6,349 s each on 32 vCPUs (AMD EPYC, Intel Xeon).", "r²SCAN relaxation of a slab, from a shake, in VASP, 2 runs (64 to 65 atoms): 3,745 to 3,855 s each on 32 vCPUs (AMD EPYC).", "a search of a guest's sites on the learned potential PET-MAD (64 atoms): 372 s on 16 vCPUs (Intel Xeon).", "r²SCAN single point of the closed cell, in VASP, 5 runs (64 to 65 atoms): 88 to 585 s each on 32 vCPUs (AMD EPYC, Intel Xeon).", "r²SCAN single point of a slab, in VASP, 7 runs (64 to 65 atoms): 296 to 16,090 s each on 32 vCPUs (AMD EPYC).", "r²SCAN single point of a partly opened cut, in VASP, 12 runs (64 to 65 atoms): 334 to 6,646 s each on 32 vCPUs (AMD EPYC, Intel Xeon).", "PBEsol relaxation of the crystal, in VASP (4 atoms): 38 s on 16 vCPUs (AMD EPYC).", "PBEsol single point of the closed cell, in VASP, 2 runs (64 to 65 atoms): 258 to 677 s each on 32 vCPUs (AMD EPYC, Intel Xeon).", "PBEsol single point of a slab, in VASP, 5 runs (64 to 65 atoms): 474 to 4,976 s each on 32 vCPUs (AMD EPYC).", "PBEsol single point of a partly opened cut, in VASP, 2 runs (64 to 65 atoms): 343 to 679 s each on 32 vCPUs (AMD EPYC, Intel Xeon).", "r²SCAN+rVV10 single point of the closed cell, in VASP, 2 runs (64 to 65 atoms): 637 to 1,205 s each on 32 vCPUs (AMD EPYC, Intel Xeon).", "r²SCAN+rVV10 single point of a slab, in VASP, 5 runs (64 to 65 atoms): 865 to 6,110 s each on 32 vCPUs (AMD EPYC, Intel Xeon).", "r²SCAN+rVV10 single point of a partly opened cut, in VASP, 2 runs (64 to 65 atoms): 528 to 727 s each on 32 vCPUs (AMD EPYC, Intel Xeon).", "HSE06 single point of the closed cell, in VASP, 2 runs (64 to 65 atoms): 988 to 4,084 s each on 32 vCPUs (AMD EPYC).", "HSE06 single point of a slab, in VASP, 2 runs (64 to 65 atoms): 2,573 to 8,467 s each on 32 vCPUs (AMD EPYC).", "a search of a guest's sites under the faces on the learned potential PET-MAD (64 atoms): 100 s on 16 vCPUs (AMD EPYC).", "r²SCAN trial of moments, in VASP, 7 runs (65 atoms): 732 to 2,186 s each on 32 vCPUs (AMD EPYC, Intel Xeon).", "a search of a guest's sites in the crystal on the learned potential PET-MAD (64 atoms): 265 s on 16 vCPUs (AMD EPYC).", "r²SCAN relaxation of the crystal with its guest, in VASP, 3 runs (65 atoms): 1,439 to 6,175 s each on 32 vCPUs (AMD EPYC).", "r²SCAN relaxation of the crystal with its guest, from a shake, in VASP (65 atoms): 3,187 s on 32 vCPUs (AMD EPYC)."]}